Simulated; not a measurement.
{"material": "I4/mmm Pt₂Si(101) on C2/m As₂Te₃(001)", "family": "metals on semiconductors and insulators", "design": {"substrate": "As2Te3", "film": "Pt2Si", "fit": 1}, "method": "One abrupt interface between two stoichiometric slabs in vacuum, at 0 K, with the film strained to the substrate. Indices are on the axes of each space group's standard setting. Each crystal was relaxed beforehand in r²SCAN+rVV10 in VASP. The learned potential PET-MAD ranked its faces and endings, and with D3 chose the arrangement, and but for magnetic metals and some other magnets set the film's thinning and inner displacements and each slab's far face, which DFT holds as they are. r²SCAN+rVV10 in our DFT code (PAW, 480 eV, dipole correction) relaxed up to 6 Å on each side of the interface, and the same atoms of each slab alone, for up to three pairs of endings. The values are those of the pair with the highest work of separation less the cost of its two cuts, which is the potential's less what the bare slabs gain in DFT. Band edges are those of the unstrained bulk crystals in HSE06, plus any spin–orbit shift from r²SCAN in VASP, lined up by the atoms' potentials in each slab's middle, and followed to the interface along any field there.", "check_against_measurements": {"summary": "The barriers were compared with published measurements on 249 pairs, whatever face was measured and with a pair's two barriers related by its measured gap, and were 0.45 eV off for electrons and 0.53 for holes (root mean square), with the largest misses on wide gaps. Their differences between two substrates under one metal beat predicting none, though for electrons only narrowly without the gaps of over 5 eV, but those between two metals on one substrate didn't: they were 0.44 eV off against 0.38, though 70% of those measured at 0.2 eV or more had the right sign. The works were compared with those of 62 pairs, mostly from liquid drops on ceramics or glass and then raised by 28% (the median by which the solid metals' calculated surface energies exceed their liquids' measured surface tensions), and were 0.76 J/m² too high on average, most of all on nitrides, SiC and diamond, and their differences were worse than predicting none (1.04 against 0.54 J/m²). The dipole is unchecked. Where two metals' barriers were calculated to differ by 0.65 eV or more, the measured difference was typically a third of that, so a ranking of metals is the calculation's, and may not hold in real contacts. The 25 electron barriers that were calculated at 0.6 eV or less, with 1.5 eV or more for holes, were 0.5 eV too low on average. About a fifth of the library was added after this comparison: most of its magnets, ordered alloys and semimetals, every crystal of over 24 atoms, and those with Pr, Nd or a noble gas. Eleven electron barriers with those metals, seven of them Cr's, were then 0.77 eV off, or 0.43 without Cr on BN, which was 2.2 eV too low. Three more were stopped unfinished.", "properties": {"electron barrier": {"bar": "missed, with an error in a change of substrate of 0.63 eV, against a bar of 0.40 and 1.31 for predicting no change", "least_change_taken_as_resolved": "0.65 eV"}, "hole barrier": {"bar": "missed, with an error in a change of substrate of 0.80 eV, against a bar of 0.40 and 1.71 for predicting no change", "least_change_taken_as_resolved": "0.8 eV"}}, "failed": {"a barrier's change between two metals on one substrate": "an error of 0.44 eV, against a bar of 0.40 and 0.38 for predicting no change", "work of separation": "an error in a change of 1.04 J/m², against a bar of 0.45 and 0.54 for predicting no change"}}, "known_limit": "Against measurements of liquid metals on crystals with a gap, this method's works of separation did worse than predicting no change. They are those of ideal, clean faces, and can be many times the measured ones, above all on diamond, SiC and nitrides. Our DFT code often warns that a k-mesh, which is shifted off Γ, lacks the crystal's symmetry. For 107 bulk crystals with that warning, the HSE06 gaps were within 0.1 eV of VASP's. Its effect on the slabs is untested.", "warnings": ["Spin–orbit coupling may close or invert As₂Te₃'s gap, which these edges don't allow for, so they may be out by a few tenths of an eV.", "Nothing tests how far the two crystals would react in time, or whether this interface could be grown. Other faces, endings or oxygen contents can give very different values."], "substrate": {"formula": "As2Te3", "space_group": "C2/m", "lattice_lengths_A": [14.653, 4.022, 10.022], "face": "(001)", "cells_in_the_ending": 1, "outer_planes_before_relaxing": "As, Te at 1.0 Å, Te at 1.5 Å, As at 3.0 Å", "on_the_relaxed_bare_face": "each element's outermost atom lies at a depth of 0.0 Å for As and 0.8 Å for Te", "hse06_gap_eV": 0.67, "r2scan_rvv10_gap_without_spin_orbit_coupling_eV": 0.57, "spin_orbit_coupling_included": true, "bare_ionisation_energy_eV": 4.89, "bare_electron_affinity_eV": 4.23}, "film": {"formula": "Pt2Si", "space_group": "I4/mmm", "lattice_lengths_A": [3.938, 3.938, 5.954], "face": "(101)", "cells_in_the_ending": 1, "outer_planes_before_relaxing": "Pt, Si at 0.8 Å, Pt at 1.6 Å", "on_the_relaxed_bare_face": "each element's outermost atom lies at a depth of 0.0 Å for Pt and 0.4 Å for Si", "note": "The lattice lengths are the unstrained crystal's, and the bare levels the strained film's.", "bare_work_function_eV": 5.21}, "fit": "4 cells of Pt₂Si(101) on 2 of As₂Te₃(001), with [010] along [010], in 58.9 Å² and 108 atoms; the film is strained by +2.6% and +2.1% in the plane and −2.4% along its normal", "values": {"electron_barrier_eV": 0.2, "hole_barrier_eV": 0.47, "work_of_separation_J_per_m2": 1.09, "shortest_distance_across_A": 2.42, "interface_dipole_eV": 0.78}, "standard_errors": {}, "definitions": {"electron_barrier_eV": "The substrate's conduction edge less the Fermi level.", "hole_barrier_eV": "The Fermi level less the substrate's valence edge.", "work_of_separation_J_per_m2": "The energy to part the interface into two relaxed slabs, with the film still strained.", "shortest_distance_across_A": "The shortest distance between an atom of the substrate and one of the film.", "interface_dipole_eV": "How far joining raises the film's levels against the substrate's, from where a common vacuum level puts them."}, "search": ["the learned potential PET-MAD, with D3's dispersion, relaxed 32 placings, and has a work of separation of 1.25 J/m² for this one", "As₂Te₃ ends, before relaxing and in one cell of its face, in As, Te at 1.0 Å, Te at 1.5 Å, As at 3.0 Å", "Pt₂Si ends, before relaxing and in one cell of its face, in Pt, Si at 0.8 Å, Pt at 1.6 Å"], "other_endings": [], "bonding": "shortest distance across 2.42 Å (Pt–As, the film's atom first); contacts within 1.17 times their covalent radii and 0.7 Å of both atoms' shortest: Pt–As 3.4 per nm² at 2.42 Å, Pt–Te 3.4 per nm² at 2.70 Å", "structure": {"cell_A": [[4.022, 0.0, 0.0], [0.0, 14.653, 0.0], [0.0, 0.0, 56.0]], "symbols": "As Te Te As Te Te As Te Te As As Te Te As Te Te As Te Te As As Te Te As Te Te As Te Te As As Te Te As Te Te As Te Te As As Te Te As Te Te As Te Te As As Te Te As Te Te As Te Te As Pt Si Pt Pt Si Pt Pt Si Pt Pt Si Pt Pt Si Pt Pt Si Pt Pt Si Pt Pt Si Pt Pt Si Pt Pt Si Pt Pt Si Pt Pt Si Pt Pt Si Pt Pt Si Pt Pt Si Pt Pt Si Pt", "substrate_atoms": 60, "positions_from_the_learned_potential_A": [[2.03, 6.98, 7.46], [0.0, 2.1, 8.3], [0.01, 5.91, 8.89], [2.01, 1.3, 10.27], [2.01, 3.81, 11.37], [4.02, 0.3, 12.02], [4.02, 2.82, 13.12], [4.02, 5.44, 14.58], [2.01, 1.92, 15.05], [2.01, 4.35, 16.08], [4.02, 0.54, 17.33], [4.02, 2.98, 18.36], [0.0, 6.78, 18.83], [2.01, 2.07, 20.29], [2.01, 4.61, 21.38], [4.02, 1.1, 22.03], [4.02, 3.63, 23.11], [4.02, 6.25, 24.57], [2.01, 2.73, 25.04], [2.01, 5.16, 26.07], [4.02, 1.35, 27.32], [4.02, 3.79, 28.35], [2.01, 0.26, 28.82], [2.01, 2.88, 30.28], [1.96, 5.39, 31.4], [3.99, 1.92, 32.03], [0.14, 4.43, 33.18], [0.2, 7.31, 34.22], [1.94, 3.61, 35.27], [2.3, 6.3, 35.71], [0.01, 14.3, 7.46], [2.01, 9.43, 8.3], [2.02, 13.23, 8.89], [4.02, 8.63, 10.27], [0.0, 11.13, 11.37], [2.01, 7.62, 12.02], [2.01, 10.15, 13.12], [2.01, 12.77, 14.58], [4.02, 9.25, 15.05], [0.0, 11.68, 16.08], [2.01, 7.87, 17.33], [2.01, 10.3, 18.36], [2.01, 14.11, 18.83], [0.0, 9.4, 20.29], [4.02, 11.93, 21.38], [2.01, 8.43, 22.03], [2.01, 10.96, 23.11], [2.01, 13.58, 24.57], [4.02, 10.06, 25.04], [0.0, 12.49, 26.07], [2.01, 8.68, 27.32], [2.01, 11.11, 28.35], [0.0, 7.59, 28.82], [0.0, 10.21, 30.28], [0.05, 12.71, 31.39], [2.04, 9.25, 32.03], [1.88, 11.77, 33.18], [1.81, 14.63, 34.23], [0.07, 10.94, 35.27], [3.73, 13.62, 35.72], [3.0, 2.2, 48.54], [0.99, 0.95, 48.17], [0.99, 3.45, 47.23], [0.99, 1.01, 45.67], [0.99, 3.43, 44.86], [3.0, 2.17, 44.1], [0.99, 3.28, 42.46], [3.01, 2.02, 41.69], [1.02, 0.78, 40.87], [3.05, 2.03, 39.29], [1.05, 0.87, 38.37], [1.01, 3.26, 37.78], [3.0, 9.53, 48.54], [0.99, 8.28, 48.17], [0.99, 10.78, 47.23], [0.99, 8.34, 45.67], [0.99, 10.75, 44.86], [3.0, 9.5, 44.1], [0.99, 10.6, 42.46], [3.0, 9.35, 41.69], [0.97, 8.1, 40.87], [2.95, 9.35, 39.3], [0.93, 8.2, 38.37], [0.97, 10.58, 37.78], [0.99, 13.19, 48.54], [3.0, 11.94, 48.17], [3.0, 14.44, 47.23], [3.0, 12.0, 45.67], [3.0, 14.42, 44.86], [0.99, 13.16, 44.1], [3.0, 14.27, 42.46], [1.0, 13.02, 41.7], [3.02, 11.76, 40.91], [1.04, 12.96, 39.34], [3.0, 11.77, 38.47], [3.06, 14.23, 37.96], [0.99, 5.86, 48.54], [3.0, 4.62, 48.17], [3.0, 7.11, 47.23], [3.0, 4.68, 45.67], [3.0, 7.09, 44.86], [0.99, 5.84, 44.1], [3.0, 6.94, 42.46], [0.99, 5.69, 41.7], [2.98, 4.43, 40.92], [0.95, 5.64, 39.34], [3.01, 4.44, 38.47], [2.94, 6.9, 37.96]], "relaxed_positions_A": [[2.03, 6.98, 7.46], [0.0, 2.1, 8.3], [0.01, 5.91, 8.89], [2.01, 1.3, 10.27], [2.01, 3.81, 11.37], [4.02, 0.3, 12.02], [4.02, 2.82, 13.12], [4.02, 5.44, 14.58], [2.01, 1.92, 15.05], [2.01, 4.35, 16.08], [4.02, 0.54, 17.33], [4.02, 2.98, 18.36], [0.0, 6.78, 18.83], [2.01, 2.07, 20.29], [2.01, 4.61, 21.38], [4.02, 1.1, 22.03], [4.02, 3.63, 23.11], [4.02, 6.25, 24.57], [2.01, 2.73, 25.04], [2.01, 5.16, 26.07], [4.02, 1.35, 27.32], [4.02, 3.79, 28.35], [2.01, 0.26, 28.82], [2.01, 2.88, 30.28], [1.97, 5.4, 31.38], [4.03, 1.94, 32.02], [0.12, 4.45, 33.16], [0.08, 7.28, 34.19], [1.92, 3.62, 35.26], [2.21, 6.3, 35.75], [0.01, 14.3, 7.46], [2.01, 9.43, 8.3], [2.02, 13.23, 8.89], [4.02, 8.63, 10.27], [0.0, 11.13, 11.37], [2.01, 7.62, 12.02], [2.01, 10.15, 13.12], [2.01, 12.77, 14.58], [4.02, 9.25, 15.05], [0.0, 11.68, 16.08], [2.01, 7.87, 17.33], [2.01, 10.3, 18.36], [2.01, 14.11, 18.83], [0.0, 9.4, 20.29], [4.02, 11.93, 21.38], [2.01, 8.43, 22.03], [2.01, 10.96, 23.11], [2.01, 13.58, 24.57], [4.02, 10.06, 25.04], [0.0, 12.49, 26.07], [2.01, 8.68, 27.32], [2.01, 11.11, 28.35], [0.0, 7.59, 28.82], [0.0, 10.21, 30.28], [0.04, 12.72, 31.37], [2.01, 9.26, 32.02], [1.89, 11.78, 33.15], [1.93, 14.61, 34.19], [0.09, 10.95, 35.26], [3.81, 13.63, 35.75], [3.0, 2.18, 48.55], [0.99, 0.93, 48.17], [0.99, 3.43, 47.23], [0.99, 0.99, 45.67], [1.0, 3.41, 44.86], [3.01, 2.15, 44.1], [1.0, 3.26, 42.46], [3.02, 2.01, 41.69], [1.01, 0.78, 40.89], [3.05, 2.03, 39.3], [1.04, 0.87, 38.42], [1.02, 3.26, 37.78], [3.0, 9.51, 48.55], [0.99, 8.26, 48.17], [0.99, 10.76, 47.23], [0.99, 8.32, 45.67], [1.0, 10.73, 44.86], [3.01, 9.48, 44.1], [1.0, 10.58, 42.46], [3.0, 9.34, 41.69], [0.98, 8.11, 40.89], [2.96, 9.35, 39.3], [0.95, 8.2, 38.41], [0.97, 10.59, 37.78], [0.99, 13.17, 48.55], [3.01, 11.92, 48.17], [3.0, 14.42, 47.23], [3.0, 11.98, 45.67], [3.01, 14.4, 44.86], [0.99, 13.14, 44.1], [3.01, 14.25, 42.46], [1.0, 13.0, 41.71], [3.02, 11.76, 40.91], [1.03, 12.98, 39.35], [2.99, 11.77, 38.47], [3.04, 14.23, 37.96], [0.99, 5.84, 48.55], [3.01, 4.6, 48.17], [3.0, 7.09, 47.23], [3.0, 4.66, 45.67], [3.01, 7.07, 44.86], [0.99, 5.82, 44.1], [3.01, 6.92, 42.46], [0.99, 5.68, 41.71], [2.99, 4.43, 40.91], [0.96, 5.65, 39.35], [3.02, 4.44, 38.47], [2.97, 6.9, 37.96]], "largest_force_eV_per_A": 0.017}, "run_times": ["structure search with the learned potential PET-MAD and D3 (108 atoms): 161 s on 16 vCPUs (AMD EPYC).", "r²SCAN+rVV10 potentials and edges of a bulk crystal in our DFT code (10 atoms): 6 s on 16 vCPUs (AMD EPYC).", "HSE06 band edges of a bulk crystal in our DFT code (10 atoms): 19 s on 16 vCPUs (AMD EPYC).", "r²SCAN+rVV10 relaxation of a slab in our DFT code, 3 runs (48 to 108 atoms): 69 to 789 s each on 16 vCPUs (AMD EPYC, Intel Xeon).", "r²SCAN+rVV10 single point of a slab in our DFT code, 3 runs (48 to 108 atoms): 64 to 439 s each on 16 vCPUs (Intel Xeon)."]}